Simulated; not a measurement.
{"formula": "FrRb2Au3Sb2", "space_group": "R-3m", "property": "orbital make-up of the electronic states", "method": {"name": "r²SCAN+rVV10, with Löwdin's projections of the states", "program": "our DFT code", "known_error": "In our tests on 61 crystals, our DFT code and VASP agreed within 0.05 eV on a centre and 1 point on a share nine times in ten, but another choice of orbitals often changes a share by 10 to 60% of itself, and typically moves a centre by 0.1 eV, or by 0.3 for an early metal's d and 0.7 for a metal's p."}, "notes": ["Our DFT code projects the states on free atoms' orbitals, made orthogonal by Löwdin's method, and our own script averages over energy, so counts and shares are approximate.", "A shell's centre is the mean energy of the middle 80% of its filled states, over all its element's atoms, and its marks are the means around their 10% and 90% points. Its count includes its share of the bonds, so a formally empty shell has one too.", "Energies are from the valence-band top, and states are counted down to −12 eV, or −17 for Rb 4p, Sb 5s and Sb 5p. A shell may have gaps between its marks, so its centre is a mean and needn't be a level. Weight in a distant band can pull a mark far out, and the centre too.", "The shares of the highest filled and the lowest empty state are means over any states that are degenerate with them. Those within 0.3 eV can differ, since a flatter band nearby can outweigh that state.", "These states are calculated without spin–orbit coupling, which would split Au 5d, Rb 4p and Sb 5p.", "The remaining notes are on the crystal's structure and ground state.", "Nearly all the compounds of Fr from which the hull is built are copies of like elements' compounds, so a missing competing phase is likelier than usual.", "The gap in r²SCAN+rVV10 is typically 20 to 30% too narrow, by our tests."], "caution": "Some of these results are doubtful; see the notes after them.", "values": {"filled_shells": {"Rb 4p": {"electrons_per_atom": 6.0, "centre_eV": -11.84, "lower_mark_eV": -12.2, "upper_mark_eV": -11.6}, "Au 5d": {"electrons_per_atom": 9.8, "centre_eV": -3.51, "lower_mark_eV": -4.6, "upper_mark_eV": -2.4}, "Sb 5s": {"electrons_per_atom": 1.7, "centre_eV": -8.6, "lower_mark_eV": -9.8, "upper_mark_eV": -3.8}, "Sb 5p": {"electrons_per_atom": 4.2, "centre_eV": -1.72, "lower_mark_eV": -4.7, "upper_mark_eV": -0.4}}, "shares_within_0.3_eV_of_the_valence_band_top_percent": {"Sb 5p": 79, "Au 5d": 13, "the rest": 8}, "shares_within_0.3_eV_of_the_conduction_band_bottom_percent": {"Sb 5p": 7, "Sb 5s": 2, "Au 5d": 1, "the rest": 90}, "shares_of_the_highest_filled_state_percent": {"Sb 5p": 82, "Au 5d": 12, "the rest": 5}, "shares_of_the_lowest_empty_state_percent": {"Sb 5p": 12, "Sb 5s": 3, "the rest": 85}}, "structure": {"cell": {"a": 6.511, "c": 21.9}, "sites": [["Fr", "3a", 0, 0, 0], ["Rb", "6c", 0, 0, 0.4197], ["Au", "9d", 0.5, 0, 0.5], ["Sb", "6c", 0, 0, 0.2527]], "relaxed_in": "r²SCAN+rVV10", "starting_structure": "a guess, made by putting other elements into another crystal's structure, with its cell estimated from like compounds, by learned potentials and a fit to DFT's volumes"}, "ground_state": {"method": "r²SCAN+rVV10", "program": "our DFT code", "energy_above_hull_meV_per_atom": 0, "magnetic_order": "none"}, "notes_on_the_results": {"notes": ["The highest energy at which Rb 4p holds most of the states is −11.57 eV, and the next band begins 1.55 eV above that.", "The rest of the states lies in shells that aren't named, such as most elements' outer s, or in no orbital, as between the atoms. At the conduction-band bottom it is so large that the named shells are a poor description. Most metals' empty p shells aren't projected on, so their neighbours' counts and shares take in part of that weight."]}, "run_times": {"this_property": ["Our DFT code, r²SCAN+rVV10 single point with density of states (8 atoms, 5×5×5 k-mesh, 10×10×10 k-mesh for the density of states): 17 s on 16 vCPUs (AMD EPYC)."]}}